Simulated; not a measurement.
{"subject": "Diffusion of Zn along the coincidence interface of Ru(0001) with Si-terminated 3C-SiC(111)", "series": ["Solutes and the host's own atoms diffusing along the coincidence interface of Ru(0001) with Si-terminated 3C-SiC(111), in which the moving element changes", "Diffusion of Zn along interfaces of Ru (hcp), in which the liner or cap changes"], "method": "Plane-wave PAW r²SCAN, at a cutoff of 450 eV, with no spin–orbit coupling, zero-point energy, tunnelling or entropy. The periodic cell has 156 sites and one defect, 9.4 Å from its images. Its size is fixed, as are the atoms at its second interface, 14.8 Å away through the Ru and 10.3 Å on the other side. The perfect crystal's cell has 96 sites, and meshes that are about as dense. A learned potential proposed the defect's forms and the hops between them, some of several atoms at once, from 4.5 Å into the Ru, where heights are negative, to 1.0 Å beyond the interface. The guest wasn't tried on the sites of the SiC or inside that, where it may lie lower. An optimiser of ours then relaxed on r²SCAN's forces the forms that might be lowest, and the forms and saddles of the lowest routes, aiming at 0.03 eV/Å, on 6 k-points and with a Gaussian smearing of 0.25 eV. Those runs had no spin. It passed by those of the host's hops that the potential, corrected by the case's DFT results, put about 0.3 eV or more under their route's top. Hops in which atoms pass from site to site in a ring round the cell were left out. Each relaxed hop was traced from end to end, in steps that move no atom by more than about 1 Å, so a short one may have no points but its ends and its top. No frequencies were calculated. Each energy is a single point on 31 k-points, with a search for lower electronic states, extrapolated from a smearing of 0.15 eV. There the program solves a few k-points and interpolates to the rest, and the search's trials take a coarser mesh. The other methods are such single points on r²SCAN's deciding structures, on 31 k-points, scaled to their own volume of Ru: PBEsol (390 eV, lengths × 0.9954) and RPBE (390 eV, lengths × 1.0116). Lengths, charges and moments are r²SCAN's. A route is a chain of hops that carries Zn on without end, at least partly along the named direction, and its migration barrier is its highest point over that defect's lowest form. A guest and its vacancy or extra atom travel together, within about half the cell's width, so routes on which they part are left out. Each activation energy counts from the lowest state in its own cell, so where the interface binds the mover it can have a higher one than the crystal and still carry more. An activation energy adds the cost of forming that defect from the lowest state of Zn in the same cell, with the host's atoms taken from or given to the perfect crystal.", "known_errors": "In random cases without a gap, a second search, twice as hard and on another potential, changed the easiest direction's value by 0.03 eV on average (2% of the mean value), and by over 0.1 eV in 4 of 32, and the other direction's by 0.02 eV on average (1% of the mean value), and by over 0.1 eV in 3 of 32. In tests, mostly of metals' grain boundaries, a new search in a cell of about twice the area changed the easiest direction's value by 0.15 eV on average (8% of the mean value), and by over 0.1 eV in 7 of 12, and the other direction's by 0.13 eV on average (6% of the mean value), and by over 0.1 eV in 3 of 11. One ordered boundary or interface at 0 K isn't a real one, which is more disordered and has many routes.", "lab_check": "This sort missed its lab check, of activation energies along wires' interfaces. Differences between liners or caps were off by 0.39 eV, or 128% of their measured size. Real liners and caps are often amorphous, and ours are crystals.", "clean_interface": {"method": "r²SCAN", "surface_cells_of_wire_and_partner": [4, 3], "angle_between_their_shortest_lattice_vectors_deg": 30.0, "wire_strain_percent": 0, "partner_principal_strains_percent": [1.4, 1.4], "wire_thickness_A": 14.8, "partner_thickness_A": 10.3, "wire_atoms_in_a_full_layer": 12, "wire_atoms_added_at_the_interface": 0, "wires_outer_layers": [{"atoms": 12, "spacing_from_the_partners_first_layer_A": 2.27}], "pairs_across_the_interface": {"Ru-C": {"shortest_A": 2.71}, "Ru-Si": {"shortest_A": 2.44, "within_3.08_A": {"pairs_per_nm2": 23.7, "mean_A": 2.65}}}, "work_of_separation_J_m2": 4.11, "work_of_parting_one_layer_within_the_wire_J_m2": 5.15, "found_by": "learned potentials' searches over translations and the number of the wire's atoms, with the lowest forms relaxed in r²SCAN. The orientation and termination were chosen, and the interface was kept sharp."}, "in_the_perfect_crystal": [{"defect": "Zn on a site", "searched": {"PET-MAD": {"starts": 5, "forms": 1}, "r²SCAN": {"forms": 1}}, "forms": [{"form": "A", "Zn": {"neighbours_A": {"Ru": [2.67, 2.67, 2.67, 2.67, 2.67, 2.67, 2.72, 2.72, 2.72, 2.72, 2.72, 2.73]}, "next_atom_beyond_those_A": 3.78, "Voronoi_volume_A3": 13.8, "from_the_nearest_Ru_site_A": 0.0, "Bader_charge_e": 0.32}, "over_the_lowest_form_eV": {"r²SCAN": 0.0}}], "lowest_form_over_the_lowest_state_of_Zn_here_eV": {"r²SCAN": 0.0, "PBEsol": 0.0, "RPBE": 0.0}}, {"defect": "Zn in place of Ru, with one Ru vacancy", "searched": {"PET-MAD": {"starts": 40, "forms": 10, "paths": 32}, "r²SCAN": {"forms": 8, "paths": 2, "further_tops_looked_at": 4}}, "forms": [{"form": "A", "Zn": {"neighbours_A": {"Ru": [2.63, 2.63, 2.67, 2.67, 2.69, 2.71, 2.71, 2.71, 2.71, 2.75, 2.75]}, "next_atom_beyond_those_A": 3.73, "Voronoi_volume_A3": 15.0, "from_the_nearest_Ru_site_A": 0.06, "Bader_charge_e": 0.3}, "emptiest_Ru_site_before_it_was_emptied": {"neighbours_A": {"Ru": [2.64, 2.64, 2.64, 2.64, 2.64, 2.64, 2.7, 2.7, 2.7, 2.7, 2.7, 2.7]}, "next_atom_beyond_those_A": 3.78, "Voronoi_volume_A3": 13.5}, "nearest_atom_to_that_site_now_A": 2.58, "Zn_to_that_A": 2.58, "over_the_lowest_form_eV": {"r²SCAN": 0.0}}, {"form": "B", "Zn": {"neighbours_A": {"Ru": [2.65, 2.65, 2.65, 2.65, 2.68, 2.68, 2.69, 2.71, 2.74, 2.75, 2.8]}, "next_atom_beyond_those_A": 3.72, "Voronoi_volume_A3": 15.0, "from_the_nearest_Ru_site_A": 0.05, "Bader_charge_e": 0.29}, "emptiest_Ru_site_before_it_was_emptied": {"neighbours_A": {"Ru": [2.64, 2.64, 2.64, 2.64, 2.64, 2.64, 2.7, 2.7, 2.7, 2.7, 2.7, 2.7]}, "next_atom_beyond_those_A": 3.78, "Voronoi_volume_A3": 13.5}, "nearest_atom_to_that_site_now_A": 2.61, "Zn_to_that_A": 2.65, "over_the_lowest_form_eV": {"r²SCAN": 0.06}}], "lowest_form_over_the_lowest_state_of_Zn_here_eV": {"r²SCAN": 2.55, "PBEsol": 2.76, "RPBE": 2.39}, "main_hops": [{"hop": 1, "between_forms": ["A", "A"], "atoms_that_move_A": [["Zn", 2.51]], "Zn_at_the_top": {"neighbours_A": {"Ru": [2.44, 2.44, 2.44, 2.44]}, "next_atom_beyond_those_A": 2.98, "Voronoi_volume_A3": 17.3, "Bader_charge_e": 0.37}, "top_over_its_two_ends_eV": {"r²SCAN": [0.93, 0.93]}, "top_over_the_lowest_form_eV": {"r²SCAN": 0.93}}, {"hop": 2, "between_forms": ["A", "B"], "atoms_that_move_A": [["Ru", 2.63]], "Ru_at_the_top": {"neighbours_A": {"Ru": [2.43, 2.43, 2.46], "Zn": [2.5]}, "next_atom_beyond_those_A": 2.95, "Voronoi_volume_A3": 17.3, "Bader_charge_e": 0.01}, "top_over_its_two_ends_eV": {"r²SCAN": [2.16, 2.1]}, "top_over_the_lowest_form_eV": {"r²SCAN": 2.16}}], "lowest_route_in_any_direction": {"hops_in_a_repeat": 6, "repeat_A": 4.26, "highest_hop": 2, "migration_barrier_eV": {"r²SCAN": 2.16, "PBEsol": 2.23, "RPBE": 2.02}}}, {"defect": "Zn as an interstitial, or on a site beside an interstitial Ru atom", "not_calculated": "The learned potential put this defect's forms, and any routes that it found, over 1 eV above another's."}], "at_the_interface": [{"defect": "Zn on a site", "searched": {"PET-OMAD": {"starts": 20, "forms": 4}, "r²SCAN": {"forms": 2}}, "forms": [{"form": "A", "Zn": {"height_A": -1.06, "neighbours_A": {"Ru": [2.64, 2.64, 2.64, 2.73, 2.73, 2.73, 2.76, 2.76, 2.76], "C": [2.79], "Si": [2.89, 2.89, 2.89]}, "next_atom_beyond_those_A": 3.79, "Voronoi_volume_A3": 14.6, "from_the_nearest_Ru_site_A": 0.03, "Bader_charge_e": 0.38}, "over_the_lowest_form_eV": {"r²SCAN": 0.0}}, {"form": "B", "Zn": {"height_A": -1.14, "neighbours_A": {"Si": [2.53], "Ru": [2.63, 2.64, 2.65, 2.68, 2.69, 2.72, 2.73, 2.75, 2.77]}, "next_atom_beyond_those_A": 3.27, "Voronoi_volume_A3": 14.7, "from_the_nearest_Ru_site_A": 0.08, "Bader_charge_e": 0.23}, "over_the_lowest_form_eV": {"r²SCAN": 0.1}}], "lowest_form_over_the_lowest_state_of_Zn_here_eV": {"r²SCAN": 0.0, "PBEsol": 0.0, "RPBE": 0.0}}, {"defect": "Zn in place of Ru, with one Ru vacancy", "searched": {"PET-OMAD": {"starts": 88, "forms": 58, "paths": 153}, "r²SCAN": {"forms": 8, "paths": 8, "further_tops_looked_at": 5}}, "forms": [{"form": "A", "Zn": {"height_A": -1.15, "neighbours_A": {"Si": [2.48], "Ru": [2.61, 2.62, 2.63, 2.69, 2.73, 2.74, 2.75, 2.76]}, "next_atom_beyond_those_A": 3.28, "Voronoi_volume_A3": 15.9, "from_the_nearest_Ru_site_A": 0.04, "Bader_charge_e": 0.22}, "emptiest_Ru_site_before_it_was_emptied": {"height_A": -1.17, "neighbours_A": {"Si": [2.44], "Ru": [2.56, 2.59, 2.61, 2.67, 2.69, 2.69, 2.72, 2.72, 2.75]}, "next_atom_beyond_those_A": 3.34, "Voronoi_volume_A3": 14.2}, "nearest_atom_to_that_site_now_A": 2.42, "Zn_to_that_A": 2.75, "over_the_lowest_form_eV": {"r²SCAN": 0.0}}, {"form": "B", "Zn": {"height_A": -1.14, "neighbours_A": {"Si": [2.47], "Ru": [2.61, 2.62, 2.63, 2.69, 2.69, 2.75, 2.78, 2.79]}, "next_atom_beyond_those_A": 3.29, "Voronoi_volume_A3": 15.9, "from_the_nearest_Ru_site_A": 0.05, "Bader_charge_e": 0.21}, "emptiest_Ru_site_before_it_was_emptied": {"height_A": -1.17, "neighbours_A": {"Si": [2.44], "Ru": [2.56, 2.59, 2.61, 2.67, 2.69, 2.69, 2.72, 2.72, 2.75]}, "next_atom_beyond_those_A": 3.34, "Voronoi_volume_A3": 14.2}, "nearest_atom_to_that_site_now_A": 2.41, "Zn_to_that_A": 2.72, "over_the_lowest_form_eV": {"r²SCAN": 0.01}}, {"form": "C", "Zn": {"height_A": -1.14, "neighbours_A": {"Si": [2.51], "Ru": [2.59, 2.63, 2.65, 2.67, 2.67, 2.68, 2.81, 2.82]}, "next_atom_beyond_those_A": 3.2, "Voronoi_volume_A3": 15.7, "from_the_nearest_Ru_site_A": 0.12, "Bader_charge_e": 0.23}, "emptiest_Ru_site_before_it_was_emptied": {"height_A": -1.17, "neighbours_A": {"Si": [2.44], "Ru": [2.56, 2.59, 2.61, 2.67, 2.69, 2.69, 2.72, 2.72, 2.75]}, "next_atom_beyond_those_A": 3.34, "Voronoi_volume_A3": 14.2}, "nearest_atom_to_that_site_now_A": 2.42, "Zn_to_that_A": 2.63, "over_the_lowest_form_eV": {"r²SCAN": 0.04}}, {"form": "D", "Zn": {"height_A": -1.13, "neighbours_A": {"Si": [2.54], "Ru": [2.63, 2.64, 2.66, 2.69, 2.7, 2.7, 2.74, 2.78, 2.78]}, "next_atom_beyond_those_A": 3.23, "Voronoi_volume_A3": 14.7, "from_the_nearest_Ru_site_A": 0.13, "Bader_charge_e": 0.28}, "emptiest_Ru_site_before_it_was_emptied": {"height_A": -1.17, "neighbours_A": {"Si": [2.44], "Ru": [2.56, 2.59, 2.61, 2.67, 2.69, 2.69, 2.72, 2.72, 2.75]}, "next_atom_beyond_those_A": 3.34, "Voronoi_volume_A3": 14.2}, "nearest_atom_to_that_site_now_A": 2.43, "Zn_to_that_A": 5.29, "over_the_lowest_form_eV": {"r²SCAN": 0.41}}], "lowest_form_over_the_lowest_state_of_Zn_here_eV": {"r²SCAN": 1.84, "PBEsol": 1.85, "RPBE": 1.76}, "main_hops": [{"hop": 1, "between_forms": ["A", "C"], "atoms_that_move_A": [["Zn", 2.66]], "Zn_at_the_top": {"height_A": -1.04, "neighbours_A": {"Ru": [2.43, 2.46, 2.5], "Si": [2.53]}, "next_atom_beyond_those_A": 2.86, "Voronoi_volume_A3": 17.6, "Bader_charge_e": 0.32}, "top_over_its_two_ends_eV": {"r²SCAN": [0.84, 0.8]}, "top_over_the_lowest_form_eV": {"r²SCAN": 0.84}}, {"hop": 2, "between_forms": ["B", "D"], "atoms_that_move_A": [["Ru", 2.76]], "Ru_at_the_top": {"height_A": -0.83, "neighbours_A": {"Si": [2.34, 2.74], "Ru": [2.45, 2.53, 2.57, 2.95], "C": [2.64]}, "next_atom_beyond_those_A": 3.04, "Voronoi_volume_A3": 17.0, "Bader_charge_e": -0.26}, "top_over_its_two_ends_eV": {"r²SCAN": [1.74, 1.34]}, "top_over_the_lowest_form_eV": {"r²SCAN": 1.75}}, {"hop": 3, "between_forms": ["A", "D"], "atoms_that_move_A": [["Ru", 2.66]], "Ru_at_the_top": {"height_A": -0.75, "neighbours_A": {"Si": [2.31, 2.75, 2.9], "Ru": [2.44, 2.57, 2.6], "C": [2.5]}, "next_atom_beyond_those_A": 3.04, "Voronoi_volume_A3": 16.9, "Bader_charge_e": -0.25, "moment_muB": 0.05}, "top_over_its_two_ends_eV": {"r²SCAN": [1.8, 1.39]}, "top_over_the_lowest_form_eV": {"r²SCAN": 1.8}}], "lowest_route_along_[2-1-10]": {"hops_in_a_repeat": 16, "repeat_A": {"[2-1-10]": 2.7, "[01-10]": 4.69}, "highest_hop": 3, "migration_barrier_eV": {"r²SCAN": 1.8, "PBEsol": 1.79, "RPBE": 1.69}}, "lowest_route_along_[01-10]": {"hops_in_a_repeat": 16, "repeat_A": {"[2-1-10]": 2.7, "[01-10]": 4.69}, "highest_hop": 3, "migration_barrier_eV": {"r²SCAN": 1.8, "PBEsol": 1.79, "RPBE": 1.69}}}, {"defect": "Zn as an interstitial, or on a site beside an interstitial Ru atom", "searched": {"PET-OMAD": {"starts": 123, "forms": 49, "paths": 802}, "r²SCAN": {"forms": 9, "paths": 5, "further_tops_looked_at": 14}}, "forms": [{"form": "A", "Zn": {"height_A": -1.07, "neighbours_A": {"Ru": [2.63, 2.65, 2.67, 2.73, 2.73, 2.74, 2.76, 2.77, 2.77], "C": [2.81], "Si": [2.87, 2.87, 3.0]}, "next_atom_beyond_those_A": 3.79, "Voronoi_volume_A3": 14.8, "from_the_nearest_Ru_site_A": 0.08, "Bader_charge_e": 0.38}, "Ru_atom_farthest_off_a_site": {"height_A": 0.66, "neighbours_A": {"C": [2.21, 2.21, 2.25], "Si": [2.23, 2.27, 2.27], "Ru": [2.35, 2.59]}, "next_atom_beyond_those_A": 2.94, "Voronoi_volume_A3": 10.9, "from_the_nearest_Ru_site_A": 2.12}, "Zn_to_that_A": 5.11, "host_atoms_well_off_their_sites": 3, "over_the_lowest_form_eV": {"r²SCAN": 0.0}}, {"form": "B", "Zn": {"height_A": -1.28, "neighbours_A": {"Ru": [2.53, 2.55, 2.59, 2.61, 2.64, 2.68, 2.71, 2.73, 2.75, 2.97], "Si": [2.75, 2.77, 3.2], "C": [3.06]}, "next_atom_beyond_those_A": 3.62, "Voronoi_volume_A3": 13.7, "from_the_nearest_Ru_site_A": 0.26, "Bader_charge_e": 0.36}, "Ru_atom_farthest_off_a_site": {"height_A": 0.62, "neighbours_A": {"C": [2.22, 2.22, 2.26], "Si": [2.23, 2.27, 2.27], "Ru": [2.33], "Zn": [2.53]}, "next_atom_beyond_those_A": 2.92, "Voronoi_volume_A3": 10.8, "from_the_nearest_Ru_site_A": 2.09}, "Zn_to_that_A": 2.53, "host_atoms_well_off_their_sites": 2, "over_the_lowest_form_eV": {"r²SCAN": 0.0}}, {"form": "C", "Zn": {"height_A": 0.76, "neighbours_A": {"C": [1.94, 2.1], "Si": [2.12, 2.22, 2.45], "Ru": [2.44]}, "next_atom_beyond_those_A": 2.61, "Voronoi_volume_A3": 10.7, "from_the_nearest_Ru_site_A": 2.31, "Bader_charge_e": 0.37}, "host_atoms_well_off_their_sites": 1, "over_the_lowest_form_eV": {"r²SCAN": 0.59}}, {"form": "D", "Zn": {"height_A": 0.43, "neighbours_A": {"C": [1.82]}, "next_atom_beyond_those_A": 2.19, "Voronoi_volume_A3": 11.6, "from_the_nearest_Ru_site_A": 2.02, "Bader_charge_e": 0.16}, "host_atoms_well_off_their_sites": 1, "over_the_lowest_form_eV": {"r²SCAN": 0.72}}], "lowest_form_over_the_lowest_state_of_Zn_here_eV": {"r²SCAN": 3.18, "PBEsol": 3.15, "RPBE": 2.87}, "main_hops": [{"hop": 1, "between_forms": ["C", "one that isn't listed"], "atoms_that_move_A": [["Zn", 2.23], ["Si", 1.09], ["Si", 0.82]], "Zn_at_the_top": {"height_A": 0.96, "neighbours_A": {"C": [2.03, 2.04, 2.15], "Si": [2.19, 2.25, 2.29]}, "next_atom_beyond_those_A": 2.55, "Voronoi_volume_A3": 10.5, "Bader_charge_e": 0.49}, "top_over_the_lowest_form_eV": {"r²SCAN": 0.98}}, {"hop": 2, "between_forms": ["D", "C"], "atoms_that_move_A": [["Zn", 1.89], ["Si", 1.05], ["Si", 0.93]], "Zn_at_the_top": {"height_A": 0.21, "neighbours_A": {"C": [1.83], "Si": [2.21, 2.25, 2.26], "Ru": [2.27, 2.3, 2.34]}, "next_atom_beyond_those_A": 3.32, "Voronoi_volume_A3": 10.8, "Bader_charge_e": 0.08}, "top_over_its_two_ends_eV": {"r²SCAN": [0.31, 0.45]}, "top_over_the_lowest_form_eV": {"r²SCAN": 1.03}}], "lowest_route_along_[2-1-10]": {"hops_in_a_repeat": 6, "repeat_A": {"[2-1-10]": 5.41, "[01-10]": 0.0}, "highest_hop": 2, "migration_barrier_eV": {"r²SCAN": 1.03, "PBEsol": 1.06, "RPBE": 1.19}}, "lowest_route_along_[01-10]": {"hops_in_a_repeat": 6, "repeat_A": {"[2-1-10]": 2.7, "[01-10]": 4.69}, "highest_hop": 2, "migration_barrier_eV": {"r²SCAN": 1.03, "PBEsol": 1.06, "RPBE": 1.19}}}], "result": {"in the perfect crystal": {"carried_in_r²SCAN_by": "Zn in place of Ru, with one Ru vacancy", "activation_energy_eV": {"r²SCAN": 4.71, "PBEsol": 4.98, "RPBE": 4.4}}, "along [2-1-10]": {"carried_in_r²SCAN_by": "Zn in place of Ru, with one Ru vacancy", "activation_energy_eV": {"r²SCAN": 3.64, "PBEsol": 3.64, "RPBE": 3.45}}, "along [01-10]": {"carried_in_r²SCAN_by": "Zn in place of Ru, with one Ru vacancy", "activation_energy_eV": {"r²SCAN": 3.64, "PBEsol": 3.64, "RPBE": 3.45}}, "easiest_top_over_the_lowest_state_in_the_perfect_crystal_eV": {"r²SCAN": 2.91, "PBEsol": 2.95, "RPBE": 2.74}, "easiest_direction_less_the_perfect_crystal_eV": {"r²SCAN": -1.07, "PBEsol": -1.35, "RPBE": -0.96}, "with_the_segregation_energy_counted": {"about": "That difference plus the segregation energy is the change in the activation energy of the flux of Zn, while it's dilute and in equilibrium with the perfect crystal. A strongly bound one soon fills its sites, and then gains less.", "easiest_direction_less_the_perfect_crystal_eV": {"r²SCAN": -1.8, "PBEsol": -2.03, "RPBE": -1.67}, "agreement": "The methods agree on the sign. In r²SCAN, PBEsol and RPBE that flux has a lower activation energy along the interface. They span 0.36 eV, or 18% of the largest."}, "log10_rates": {"about": "The common logarithm of (kT/h) exp(−E/kT), per second, with that activation energy as E. The prefactor is assumed, and entropies and correlation are left out, so it may be off by a few powers of ten.", "at_100_C": {"easiest direction": {"r²SCAN": -36.3, "PBEsol": -36.3, "RPBE": -33.7, "spread": 2.6}, "perfect crystal": {"r²SCAN": -50.7, "PBEsol": -54.4, "RPBE": -46.5, "spread": 7.9}}, "at_400_C": {"easiest direction": {"r²SCAN": -14.1, "PBEsol": -14.1, "RPBE": -12.7, "spread": 1.4}, "perfect crystal": {"r²SCAN": -22.1, "PBEsol": -24.1, "RPBE": -19.8, "spread": 4.3}}}}, "structures": {"of": "Zn in place of Ru, with one Ru vacancy, at the interface, relaxed in r²SCAN", "cell_A": [[8.1126, 4.6838, 0.0], [-8.1126, 4.6838, 0.0], [0.0, 0.0, 25.0647]], "interface_at_z_A": 12.53, "symbols": "Si Si Si C C C Si Si Si C C C Si Si Si C C C Ru Ru Ru Ru Ru Ru Ru Ru Ru Ru Ru Ru Si Si Si C C C Si Si Si C C C Si Si Si C C C Si Si Si C C C Si Si Si C C C Si Si Si C C C Si Si Si C C C Si Si Si C C C Si Si Si C C C Ru Ru Ru Ru Ru Ru Ru Ru Ru Ru Ru Ru Ru Ru Ru Ru Ru Ru Ru Ru Ru Ru Ru Ru Ru Ru Ru Ru Ru Ru Ru Ru Ru Ru Ru Ru Ru Ru Ru Ru Ru Ru Ru Ru Ru Ru Ru Ru Ru Ru Ru Ru Ru Ru Ru Ru Ru Ru Ru Ru Ru Ru Ru Ru Ru Ru Ru Ru Ru Ru Zn", "lowest_form_A": [[2.74, 1.61, 21.24], [0.05, 0.05, 21.24], [0.04, 3.16, 21.24], [-1.76, 3.17, 21.89], [0.94, 1.61, 21.71], [3.65, 0.05, 21.92], [0.03, 6.3, 21.24], [-2.66, 4.74, 21.24], [-2.66, 7.84, 21.24], [-4.46, 7.85, 21.89], [-1.76, 6.29, 21.71], [0.94, 4.73, 21.92], [5.44, 6.3, 21.24], [2.75, 4.74, 21.24], [2.75, 7.84, 21.24], [0.94, 7.85, 21.89], [3.65, 6.29, 21.71], [6.35, 4.73, 21.92], [-0.41, 3.94, 23.75], [0.94, 1.61, 23.8], [3.64, 1.61, 23.75], [2.3, 3.95, 23.75], [-3.11, 8.63, 23.75], [-1.76, 6.29, 23.8], [0.94, 6.29, 23.75], [-0.4, 8.64, 23.75], [2.3, 8.63, 23.75], [3.65, 6.29, 23.8], [6.34, 6.29, 23.75], [5.0, 8.64, 23.75], [2.82, 1.59, 13.66], [-2.72, 4.69, 13.63], [0.04, 3.14, 13.69], [-1.78, 3.13, 14.25], [0.95, 1.56, 14.21], [3.64, 0.03, 14.38], [3.64, 0.04, 16.23], [-1.78, 3.15, 16.17], [0.94, 1.59, 16.17], [-0.86, 1.6, 16.8], [1.83, 0.04, 16.83], [1.83, 3.14, 16.82], [1.83, 3.15, 18.71], [-0.86, 1.6, 18.7], [1.83, 0.05, 18.72], [0.02, 0.03, 19.33], [0.03, 3.18, 19.32], [2.76, 1.6, 19.33], [0.09, 6.28, 13.65], [-5.43, 9.35, 13.65], [-2.71, 7.9, 13.64], [-4.47, 7.85, 14.36], [-1.78, 6.28, 14.19], [0.91, 4.69, 14.34], [0.92, 4.71, 16.21], [-4.47, 7.84, 16.22], [-1.78, 6.28, 16.15], [-3.56, 6.28, 16.82], [-0.89, 4.72, 16.79], [-0.89, 7.84, 16.8], [-0.88, 7.84, 18.71], [-3.56, 6.29, 18.72], [-0.88, 4.73, 18.7], [-2.68, 4.71, 19.33], [-2.68, 7.87, 19.33], [0.05, 6.28, 19.32], [5.4, 6.26, 13.6], [-0.0, 9.34, 13.64], [2.69, 7.91, 13.66], [0.92, 7.84, 14.37], [3.58, 6.28, 14.22], [6.32, 4.75, 14.31], [6.33, 4.73, 16.19], [0.93, 7.84, 16.22], [3.62, 6.28, 16.16], [1.84, 6.28, 16.82], [4.53, 4.74, 16.81], [4.54, 7.82, 16.8], [4.54, 7.84, 18.71], [1.84, 6.28, 18.71], [4.54, 4.73, 18.71], [2.73, 4.71, 19.33], [2.73, 7.86, 19.33], [5.46, 6.28, 19.33], [0.95, 0.04, 0.77], [-0.42, 2.4, 0.77], [2.31, 2.4, 0.77], [3.65, 0.05, 0.78], [-0.4, 3.96, 2.92], [0.95, 1.62, 2.92], [3.65, 1.61, 2.91], [2.3, 3.96, 2.9], [-0.4, 2.4, 5.04], [0.96, 0.06, 5.06], [3.66, 0.06, 5.07], [2.31, 2.4, 5.06], [0.95, 1.63, 7.2], [-0.39, 3.96, 7.21], [2.33, 3.96, 7.19], [3.66, 1.64, 7.21], [-0.4, 2.37, 9.29], [0.95, 0.11, 9.34], [3.66, 0.07, 9.29], [2.28, 2.4, 9.34], [0.99, 1.64, 11.65], [2.36, 4.01, 11.35], [3.63, 1.63, 11.36], [-1.76, 4.72, 0.77], [-3.12, 7.08, 0.77], [-0.4, 7.08, 0.77], [0.94, 4.73, 0.78], [-3.1, 8.64, 2.9], [-1.75, 6.3, 2.92], [0.95, 6.3, 2.9], [-0.4, 8.64, 2.9], [-3.1, 7.08, 5.05], [-1.75, 4.74, 5.07], [0.96, 4.74, 5.07], [-0.39, 7.08, 5.06], [-1.74, 6.31, 7.2], [-3.1, 8.65, 7.2], [-0.39, 8.64, 7.21], [0.97, 6.32, 7.19], [-3.07, 7.08, 9.32], [-1.74, 4.74, 9.31], [0.98, 4.76, 9.27], [-0.39, 7.06, 9.33], [-1.74, 6.31, 11.56], [-3.06, 8.61, 11.35], [-0.39, 8.68, 11.35], [0.97, 6.35, 11.37], [3.66, 4.72, 0.77], [2.29, 7.08, 0.77], [5.01, 7.08, 0.77], [6.36, 4.74, 0.78], [2.3, 8.64, 2.91], [3.66, 6.3, 2.92], [6.36, 6.3, 2.91], [5.01, 8.64, 2.9], [2.31, 7.09, 5.05], [3.66, 4.74, 5.06], [6.36, 4.74, 5.07], [5.01, 7.09, 5.06], [3.68, 6.31, 7.21], [2.3, 8.66, 7.21], [5.02, 8.64, 7.2], [6.37, 6.31, 7.2], [2.35, 7.1, 9.3], [3.68, 4.79, 9.33], [6.37, 4.78, 9.31], [5.05, 7.05, 9.34], [3.76, 6.3, 11.67], [2.35, 8.62, 11.36], [4.98, 8.69, 11.35], [-0.37, 3.95, 11.38]], "top_of_the_easiest_route_A": [[2.74, 1.61, 21.24], [0.05, 0.05, 21.24], [0.04, 3.16, 21.24], [-1.76, 3.17, 21.89], [0.94, 1.61, 21.71], [3.65, 0.05, 21.92], [0.03, 6.3, 21.24], [-2.66, 4.74, 21.24], [-2.66, 7.84, 21.24], [-4.46, 7.85, 21.89], [-1.76, 6.29, 21.71], [0.94, 4.73, 21.92], [5.44, 6.3, 21.24], [2.75, 4.74, 21.24], [2.75, 7.84, 21.24], [0.94, 7.85, 21.89], [3.65, 6.29, 21.71], [6.35, 4.73, 21.92], [-0.41, 3.94, 23.75], [0.94, 1.61, 23.8], [3.64, 1.61, 23.75], [2.3, 3.95, 23.75], [-3.11, 8.63, 23.75], [-1.76, 6.29, 23.8], [0.94, 6.29, 23.75], [-0.4, 8.64, 23.75], [2.3, 8.63, 23.75], [3.65, 6.29, 23.8], [6.34, 6.29, 23.75], [5.0, 8.64, 23.75], [2.81, 1.64, 13.64], [-2.73, 4.75, 13.63], [0.04, 3.2, 13.72], [-1.76, 3.24, 14.33], [0.95, 1.62, 14.21], [3.63, 0.09, 14.38], [3.64, 0.08, 16.23], [-1.77, 3.22, 16.21], [0.94, 1.63, 16.16], [-0.86, 1.64, 16.78], [1.83, 0.08, 16.82], [1.84, 3.18, 16.79], [1.84, 3.18, 18.7], [-0.86, 1.62, 18.7], [1.83, 0.07, 18.72], [0.02, 0.05, 19.32], [0.03, 3.2, 19.31], [2.76, 1.62, 19.32], [0.1, 6.34, 13.64], [-5.42, 9.45, 13.62], [-2.7, 7.92, 13.53], [-4.46, 7.92, 14.27], [-1.76, 6.34, 14.17], [0.92, 4.76, 14.35], [0.93, 4.76, 16.22], [-4.47, 7.89, 16.17], [-1.78, 6.33, 16.14], [-3.56, 6.33, 16.8], [-0.88, 4.78, 16.81], [-0.9, 7.89, 16.77], [-0.88, 7.87, 18.7], [-3.56, 6.32, 18.7], [-0.88, 4.76, 18.71], [-2.68, 4.74, 19.33], [-2.68, 7.89, 19.32], [0.04, 6.31, 19.32], [5.38, 6.46, 13.7], [0.01, 9.4, 13.62], [2.7, 7.96, 13.67], [0.92, 7.9, 14.36], [3.59, 6.37, 14.28], [6.31, 4.81, 14.21], [6.31, 4.78, 16.15], [0.92, 7.89, 16.22], [3.61, 6.34, 16.19], [1.83, 6.32, 16.83], [4.53, 4.78, 16.79], [4.54, 7.88, 16.82], [4.54, 7.87, 18.72], [1.84, 6.31, 18.72], [4.54, 4.76, 18.7], [2.73, 4.73, 19.32], [2.73, 7.88, 19.33], [5.46, 6.3, 19.32], [0.95, 0.02, 0.78], [-0.42, 2.38, 0.77], [2.31, 2.38, 0.78], [3.65, 0.04, 0.78], [-0.4, 3.93, 2.92], [0.96, 1.59, 2.92], [3.66, 1.59, 2.9], [2.31, 3.93, 2.9], [-0.4, 2.35, 5.05], [0.96, 0.01, 5.06], [3.66, 0.01, 5.08], [2.32, 2.35, 5.08], [0.96, 1.57, 7.21], [-0.4, 3.89, 7.22], [2.34, 3.9, 7.21], [3.67, 1.57, 7.22], [-0.4, 2.31, 9.3], [0.96, 0.04, 9.3], [3.68, -0.01, 9.29], [2.29, 2.32, 9.35], [0.9, 1.61, 11.74], [2.31, 3.96, 11.34], [3.62, 1.51, 11.36], [-1.75, 4.71, 0.77], [-3.12, 7.06, 0.77], [-0.4, 7.07, 0.78], [0.94, 4.72, 0.78], [-3.1, 8.61, 2.92], [-1.75, 6.27, 2.92], [0.95, 6.27, 2.91], [-0.4, 8.61, 2.9], [-3.1, 7.04, 5.05], [-1.75, 4.68, 5.07], [0.96, 4.69, 5.08], [-0.39, 7.03, 5.07], [-1.76, 6.24, 7.2], [-3.09, 8.58, 7.22], [-0.38, 8.56, 7.18], [0.97, 6.24, 7.2], [-3.08, 7.04, 9.34], [-1.75, 4.68, 9.3], [0.96, 4.68, 9.27], [-0.43, 6.97, 9.33], [-1.82, 6.35, 11.67], [-2.16, 9.98, 11.79], [-0.26, 8.53, 11.32], [0.94, 6.26, 11.37], [3.66, 4.71, 0.77], [2.29, 7.07, 0.78], [5.01, 7.07, 0.77], [6.35, 4.72, 0.77], [2.31, 8.61, 2.91], [3.66, 6.27, 2.92], [6.36, 6.27, 2.91], [5.01, 8.61, 2.91], [2.31, 7.04, 5.06], [3.66, 4.69, 5.07], [6.37, 4.69, 5.07], [5.02, 7.03, 5.08], [3.68, 6.23, 7.22], [2.31, 8.59, 7.21], [5.02, 8.56, 7.22], [6.38, 6.23, 7.21], [2.33, 7.02, 9.31], [3.73, 4.67, 9.4], [6.37, 4.67, 9.3], [5.07, 6.94, 9.38], [3.57, 6.25, 11.5], [2.34, 8.56, 11.34], [4.99, 8.59, 11.39], [-0.42, 3.94, 11.4]]}, "run_times": ["search for forms and paths on the learned potential PET-OMAD, 18 runs (155 to 157 atoms): 2 to 689 s each on 8 vCPUs (AMD EPYC, Intel Xeon).", "search for forms and paths on the learned potential PET-OMAD, 2 runs (155 to 157 atoms): 467 to 2,277 s each on 16 vCPUs (AMD EPYC, Intel Xeon).", "force constants on the learned potential PET-OMAD, from which DFT's optimiser starts, 14 runs (155 to 157 atoms): 23 to 110 s each on 8 vCPUs (AMD EPYC, Intel Xeon).", "r²SCAN relaxations of forms, paths and saddles in the DFT code, 21 runs (155 to 157 atoms): 9 to 130 s each on one H100.", "r²SCAN single point, with a search for lower electronic states, in the DFT code, 15 runs (155 to 157 atoms): 45 to 63 s each on one H100.", "PBEsol stresses of the perfect crystal, for its lattice, in the DFT code (2 atoms): 13 s on 16 vCPUs (AMD EPYC).", "PBEsol single point, with a search for lower electronic states, in the DFT code, 9 runs (155 to 157 atoms): 23 to 38 s each on one H100.", "RPBE stresses of the perfect crystal, for its lattice, in the DFT code (2 atoms): 13 s on 16 vCPUs (AMD EPYC).", "RPBE single point, with a search for lower electronic states, in the DFT code, 9 runs (155 to 157 atoms): 24 to 35 s each on one H100.", "r²SCAN single point, with a search for lower electronic states, in the DFT code (156 atoms): 41 s on one H200.", "PBEsol single point, with a search for lower electronic states, in the DFT code (156 atoms): 254 s on 16 vCPUs (AMD EPYC).", "RPBE single point, with a search for lower electronic states, in the DFT code (156 atoms): 266 s on 16 vCPUs (AMD EPYC).", "search for forms and paths on the learned potential PET-MAD, 7 runs (95 to 97 atoms): 2 to 3,648 s each on 8 vCPUs (AMD EPYC, Intel Xeon).", "r²SCAN relaxations of forms, paths and saddles in the DFT code, 10 runs (95 to 96 atoms): 195 to 823 s each on 8 vCPUs (AMD EPYC 9755, Intel Xeon).", "r²SCAN single point, with a search for lower electronic states, in the DFT code, 6 runs (95 to 96 atoms): 676 to 1,959 s each on 8 vCPUs (AMD EPYC, AMD EPYC 9755).", "PBEsol single point, with a search for lower electronic states, in the DFT code, 4 runs (95 to 96 atoms): 264 to 501 s each on 8 vCPUs (AMD EPYC, AMD EPYC 9755).", "RPBE single point, with a search for lower electronic states, in the DFT code, 4 runs (95 to 96 atoms): 291 to 642 s each on 8 vCPUs (AMD EPYC, AMD EPYC 9755)."]}